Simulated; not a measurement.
{"material": "amorphous Si₅₅Al₃₇Ti₈ oxide", "family": "silicate, aluminate and oxynitride glasses", "design": {"Al": 37, "Mg": 0, "Sr": 0, "La": 0, "Y": 0, "Sc": 0, "Ta": 0, "Ti": 8, "nitrogen": 0}, "nominal_atomic_percent": {"Si": 19.54, "Al": 13.14, "Ti": 2.84, "O": 64.48}, "method": "One small cell of this glass, which a learned potential quenched from the melt. r²SCAN in the DFT code relaxed the atoms without spin, in a cell whose volume the potential had set, and HSE06 was run on the result. A gap lies between a cell's highest filled and lowest empty levels at Γ, so tail and defect states count. The formation energy is from the elements' crystals and O₂ and N₂ molecules, with no correction. The quench is many orders of magnitude faster than any real melt's, and the glass has no hydrogen or pores, so a deposited film may be denser or lighter. This composition may crystallise or unmix when it is really melted.", "check_against_measurements": "None of these values has been checked against measurements.", "atoms_in_the_cell": {"Al": 10, "O": 49, "Si": 15, "Ti": 2}, "shows_crystalline_order": false, "formation_energy_ev_per_atom": -2.989, "r2scan_gap_ev": 2.648, "hse06_gap_ev": 4.058, "relaxation": {"converged": true, "steps": 8, "energy_change_ev": -0.135, "largest_force_left_ev_per_angstrom": 0.05}, "structure_from_the_learned_potential": {"cubic_cell_side_angstrom": 10.197, "positions_angstrom": {"Al": [[8.623, 7.645, 10.131], [0.818, 10.114, 2.193], [9.953, 3.223, 5.137], [3.192, 2.171, 3.728], [6.852, 2.852, 5.027], [0.798, 9.178, 9.41], [0.314, 1.33, 7.472], [7.648, 2.512, 7.53], [5.214, 9.845, 8.911], [2.78, 9.33, 7.231]], "O": [[2.147, 5.903, 6.929], [8.462, 7.942, 4.1], [1.143, 8.417, 2.368], [0.712, 1.785, 5.752], [4.222, 0.301, 7.411], [7.939, 3.404, 1.018], [7.751, 4.184, 7.991], [7.715, 7.717, 1.412], [6.185, 9.619, 3.113], [9.425, 0.663, 2.202], [2.394, 9.824, 5.611], [4.597, 1.61, 2.902], [7.18, 1.845, 3.629], [1.14, 10.055, 7.848], [0.582, 2.358, 8.805], [2.724, 2.657, 0.117], [8.78, 0.982, 7.485], [3.652, 2.138, 5.432], [9.785, 3.381, 3.364], [4.791, 8.446, 9.867], [0.814, 5.585, 2.057], [2.763, 6.938, 0.864], [5.299, 3.352, 0.218], [2.391, 8.461, 8.993], [9.722, 5.879, 7.446], [0.243, 7.549, 0.202], [8.409, 2.884, 5.828], [6.087, 2.076, 6.452], [6.734, 9.571, 8.175], [4.073, 2.795, 8.041], [4.601, 0.921, 9.909], [7.863, 6.66, 8.971], [10.129, 9.782, 4.625], [0.543, 4.679, 5.371], [3.795, 7.974, 6.856], [1.149, 0.427, 0.433], [7.287, 6.192, 6.352], [7.085, 1.935, 9.065], [6.776, 1.275, 1.315], [3.889, 6.199, 8.772], [4.704, 5.623, 6.203], [0.475, 2.963, 1.197], [2.271, 3.535, 3.132], [8.726, 8.772, 6.601], [5.97, 6.866, 4.098], [0.459, 7.342, 5.501], [9.139, 9.17, 9.197], [1.79, 0.914, 3.413], [6.303, 4.378, 4.593]], "Si": [[4.174, 2.434, 9.643], [4.458, 1.833, 6.779], [1.235, 2.088, 0.031], [8.265, 9.643, 7.86], [6.738, 2.583, 0.264], [3.664, 6.415, 7.151], [0.672, 5.942, 6.321], [1.248, 7.081, 1.459], [9.483, 8.403, 5.232], [6.07, 5.791, 5.327], [8.104, 5.711, 7.711], [0.91, 3.992, 2.443], [6.032, 0.964, 2.743], [3.534, 7.48, 9.719], [1.263, 0.422, 4.91]], "Ti": [[8.633, 2.214, 2.249], [7.007, 7.968, 3.049]]}}, "structure_relaxed_by_dft": {"cubic_cell_side_angstrom": 10.197, "positions_angstrom": {"Al": [[8.599, 7.629, 10.135], [0.827, 10.113, 2.192], [9.939, 3.263, 5.15], [3.221, 2.2, 3.742], [6.851, 2.862, 5.024], [0.792, 9.155, 9.388], [0.299, 1.328, 7.493], [7.612, 2.512, 7.54], [5.185, 9.832, 8.937], [2.777, 9.316, 7.208]], "O": [[2.16, 5.888, 6.888], [8.498, 7.95, 4.065], [1.152, 8.414, 2.381], [0.705, 1.814, 5.777], [4.2, 0.302, 7.438], [8.013, 3.337, 0.906], [7.756, 4.162, 8.044], [7.7, 7.707, 1.42], [6.202, 9.636, 3.131], [9.419, 0.662, 2.126], [2.386, 9.838, 5.592], [4.628, 1.636, 2.923], [7.209, 1.869, 3.619], [1.121, 10.048, 7.83], [0.59, 2.365, 8.819], [2.741, 2.69, 0.151], [8.76, 0.988, 7.5], [3.633, 2.157, 5.454], [9.789, 3.368, 3.366], [4.768, 8.42, 9.871], [0.815, 5.586, 2.074], [2.747, 6.931, 0.855], [5.316, 3.341, 0.244], [2.372, 8.437, 8.963], [9.746, 5.83, 7.446], [0.229, 7.543, 0.218], [8.402, 2.917, 5.846], [6.077, 2.08, 6.441], [6.712, 9.538, 8.196], [4.097, 2.786, 8.07], [4.575, 0.908, 9.945], [7.859, 6.656, 8.953], [10.105, 9.819, 4.633], [0.537, 4.728, 5.298], [3.788, 7.966, 6.823], [1.182, 0.429, 0.434], [7.332, 6.128, 6.332], [6.988, 1.89, 9.031], [6.802, 1.293, 1.324], [3.867, 6.193, 8.753], [4.738, 5.624, 6.22], [0.487, 2.96, 1.219], [2.292, 3.559, 3.147], [8.688, 8.77, 6.598], [6.004, 6.869, 4.103], [0.457, 7.381, 5.536], [9.133, 9.163, 9.192], [1.777, 0.941, 3.426], [6.275, 4.368, 4.58]], "Si": [[4.188, 2.431, 9.67], [4.449, 1.827, 6.799], [1.258, 2.099, 0.041], [8.235, 9.645, 7.871], [6.741, 2.565, 0.229], [3.671, 6.413, 7.136], [0.679, 5.955, 6.306], [1.248, 7.077, 1.461], [9.472, 8.426, 5.234], [6.087, 5.785, 5.323], [8.127, 5.68, 7.709], [0.923, 3.997, 2.465], [6.059, 0.977, 2.747], [3.512, 7.46, 9.703], [1.255, 0.451, 4.921]], "Ti": [[8.648, 2.226, 2.214], [7.014, 7.982, 3.059]]}}, "run_times": ["a learned potential's quench at 7 K/ps in LAMMPS, 4 melts to a run, 4 runs (397 to 402 atoms): 3,789 to 4,974 s each on 4 vCPUs (AMD EPYC).", "a learned potential's quench of 6 small cells in LAMMPS (79 atoms): 190 s on 4 vCPUs (AMD EPYC).", "r²SCAN relaxation, 6 runs (76 to 79 atoms): 24 to 47 s each on 16 vCPUs (AMD EPYC, Intel Xeon).", "r²SCAN single point, 6 runs (76 to 79 atoms): 6 to 28 s each on 16 vCPUs (AMD EPYC, Intel Xeon).", "HSE06 single point, 6 runs (76 to 79 atoms): 12 to 26 s each on 16 vCPUs (AMD EPYC, Intel Xeon)."]}